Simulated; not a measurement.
{"series": "Guests on sites of Ga at the intrinsic stacking fault on (1 1 1) in zinc-blende GaP", "what_changes": "the guest", "about": "These values are gathered from the members' own records, and the series may have further members that aren't given here. A pair of members is compared in the methods that have both. The methods disagree on it if two put it in opposite orders, each by more than any stated margin, and it's otherwise too close to tell if one is within that margin. Signs are counted likewise. A percentage is null where the mean size is within the margin. Agreement between methods doesn't show that they're right.", "quantities": [{"quantity": "the segregation energy on the site nearest the fault's middle, in eV", "methods_and_checks": [{"for": ["Be on a site of Ga, at a charge of −1", "Mg on a site of Ga, at a charge of −1", "Ca on a site of Ga, at a charge of −1", "Mn on a site of Ga, at a charge of −1", "Zn on a site of Ga, at a charge of −1", "Cd on a site of Ga, at a charge of −1"], "about": "Each energy is against a site far from the fault, and is negative where the fault binds the guest. The fault is polar: in r²SCAN an electron's potential energy steps by −0.003 eV across it, as the height rises towards the cation face. So a negative guest lies 0.003 eV higher anywhere below the fault, until free carriers screen the step. Its energies are shifted to count from the crystal on the other side, with the repeated cell's own field taken out. Every method takes r²SCAN's step, so they agree more than they otherwise would. r²SCAN relaxed a member in VASP 6.6.1, with plane waves and PAW, and any other functional is a single point on that structure, scaled to its own volume but for HSE06, which had one k-point and adds r²SCAN's change from that to its mesh. No segregation energy has been checked against a measurement. Any checks and tests that are quoted were made in another program, our DFT code, on like cells. On 33 cases in semiconductors, the two programs' segregation energies differed on average by 0.005 eV (2%) in r²SCAN and 0.004 (2%) in HSE06, and at most by 0.04 of 1.5 eV."}, {"for": ["B on a site of Ga, neutral", "Al on a site of Ga, neutral", "Sc on a site of Ga, neutral", "As on a site of Ga, neutral", "Y on a site of Ga, neutral", "In on a site of Ga, neutral", "Sb on a site of Ga, neutral", "Tl on a site of Ga, neutral"], "about": "Each energy is against a site far from the fault, and is negative where the fault binds the guest. r²SCAN relaxed a member in VASP 6.6.1, with plane waves and PAW, and any other functional is a single point on that structure, scaled to its own volume but for HSE06, which had one k-point and adds r²SCAN's change from that to its mesh. No segregation energy has been checked against a measurement. Any checks and tests that are quoted were made in another program, our DFT code, on like cells. On 33 cases in semiconductors, the two programs' segregation energies differed on average by 0.005 eV (2%) in r²SCAN and 0.004 (2%) in HSE06, and at most by 0.04 of 1.5 eV."}, {"for": ["C on a site of Ga, at a charge of +1", "Si on a site of Ga, at a charge of +1", "Ti on a site of Ga, at a charge of +1", "Ge on a site of Ga, at a charge of +1", "Zr on a site of Ga, at a charge of +1", "Sn on a site of Ga, at a charge of +1"], "about": "Each energy is against a site far from the fault, and is negative where the fault binds the guest. The fault is polar: in r²SCAN an electron's potential energy steps by −0.003 eV across it, as the height rises towards the cation face. So a positive guest lies 0.003 eV higher anywhere above the fault, until free carriers screen the step. Its energies are shifted to count from the crystal on the other side, with the repeated cell's own field taken out. Every method takes r²SCAN's step, so they agree more than they otherwise would. r²SCAN relaxed a member in VASP 6.6.1, with plane waves and PAW, and any other functional is a single point on that structure, scaled to its own volume but for HSE06, which had one k-point and adds r²SCAN's change from that to its mesh. No segregation energy has been checked against a measurement. Any checks and tests that are quoted were made in another program, our DFT code, on like cells. On 33 cases in semiconductors, the two programs' segregation energies differed on average by 0.005 eV (2%) in r²SCAN and 0.004 (2%) in HSE06, and at most by 0.04 of 1.5 eV."}], "members": [{"member": "Be on a site of Ga, at a charge of −1", "r2SCAN": 0.043, "HSE06": 0.039, "PBEsol": 0.041}, {"member": "B on a site of Ga, neutral", "r2SCAN": 0.051, "HSE06": 0.044, "PBEsol": 0.04}, {"member": "C on a site of Ga, at a charge of +1", "r2SCAN": 0.023, "HSE06": 0.016, "PBEsol": 0.011}, {"member": "Mg on a site of Ga, at a charge of −1", "r2SCAN": -0.051, "HSE06": -0.048, "PBEsol": -0.045}, {"member": "Al on a site of Ga, neutral", "r2SCAN": -0.009, "HSE06": -0.008, "PBEsol": -0.01}, {"member": "Si on a site of Ga, at a charge of +1", "r2SCAN": 0.005, "HSE06": 0.006, "PBEsol": 0.0}, {"member": "Ca on a site of Ga, at a charge of −1", "r2SCAN": -0.196, "HSE06": -0.178, "PBEsol": -0.169}, {"member": "Sc on a site of Ga, neutral", "r2SCAN": -0.115, "HSE06": -0.105, "PBEsol": -0.106}, {"member": "Ti on a site of Ga, at a charge of +1", "r2SCAN": -0.081, "HSE06": -0.071, "PBEsol": -0.083}, {"member": "Mn on a site of Ga, at a charge of −1", "r2SCAN": -0.026, "HSE06": -0.034, "PBEsol": -0.012}, {"member": "Zn on a site of Ga, at a charge of −1", "r2SCAN": 0.01, "HSE06": 0.002, "PBEsol": 0.015}, {"member": "Ge on a site of Ga, at a charge of +1", "r2SCAN": 0.001, "HSE06": 0.002, "PBEsol": 0.0}, {"member": "As on a site of Ga, neutral", "r2SCAN": -0.196, "HSE06": -0.183, "PBEsol": -0.195}, {"member": "Y on a site of Ga, neutral", "r2SCAN": -0.198, "HSE06": -0.18, "PBEsol": -0.179}, {"member": "Zr on a site of Ga, at a charge of +1", "r2SCAN": -0.151, "HSE06": -0.138, "PBEsol": -0.148}, {"member": "Cd on a site of Ga, at a charge of −1", "r2SCAN": -0.046, "HSE06": -0.044, "PBEsol": -0.031}, {"member": "In on a site of Ga, neutral", "r2SCAN": -0.043, "HSE06": -0.039, "PBEsol": -0.034}, {"member": "Sn on a site of Ga, at a charge of +1", "r2SCAN": -0.035, "HSE06": -0.03, "PBEsol": -0.031}, {"member": "Sb on a site of Ga, neutral", "r2SCAN": -0.281, "HSE06": -0.264, "PBEsol": -0.275}, {"member": "Tl on a site of Ga, neutral", "r2SCAN": -0.043, "HSE06": -0.037, "PBEsol": -0.032}], "agreement": {"margin": 0.01, "all methods": {"on_each_member's_sign": {"agree": 16, "disagree": 0, "too_close_to_tell": 4}, "on_each_pair's_order": {"agree": 164, "disagree": 0, "too_close_to_tell": 26}}, "HSE06 against r2SCAN": {"on_each_member's_sign": {"agree": 16, "disagree": 0, "too_close_to_tell": 4}, "on_each_pair's_order": {"agree": 168, "disagree": 0, "too_close_to_tell": 22}, "mean_difference": 0.0044, "mean_absolute_difference_as_percent_of_the_mean_size": 9.7, "mean_absolute_difference_in_changes_between_members_as_percent_of_their_mean_size": 9.7}, "PBEsol against r2SCAN": {"on_each_member's_sign": {"agree": 16, "disagree": 0, "too_close_to_tell": 4}, "on_each_pair's_order": {"agree": 169, "disagree": 0, "too_close_to_tell": 21}, "mean_difference": 0.00475, "mean_absolute_difference_as_percent_of_the_mean_size": 10.2, "mean_absolute_difference_in_changes_between_members_as_percent_of_their_mean_size": 10.6}}}, {"quantity": "the segregation energy on the next site, 2.8 Å from the fault's middle, in eV", "methods_and_checks": [{"for": ["Be on a site of Ga, at a charge of −1", "Mg on a site of Ga, at a charge of −1", "Ca on a site of Ga, at a charge of −1", "Mn on a site of Ga, at a charge of −1", "Zn on a site of Ga, at a charge of −1", "Cd on a site of Ga, at a charge of −1"], "about": "Each energy is against a site far from the fault, and is negative where the fault binds the guest. The fault is polar: in r²SCAN an electron's potential energy steps by −0.003 eV across it, as the height rises towards the cation face. So a negative guest lies 0.003 eV higher anywhere below the fault, until free carriers screen the step. Its energies are shifted to count from the crystal on the other side, with the repeated cell's own field taken out. Every method takes r²SCAN's step, so they agree more than they otherwise would. r²SCAN relaxed a member in VASP 6.6.1, with plane waves and PAW, and any other functional is a single point on that structure, scaled to its own volume but for HSE06, which had one k-point and adds r²SCAN's change from that to its mesh. No segregation energy has been checked against a measurement. Any checks and tests that are quoted were made in another program, our DFT code, on like cells. On 33 cases in semiconductors, the two programs' segregation energies differed on average by 0.005 eV (2%) in r²SCAN and 0.004 (2%) in HSE06, and at most by 0.04 of 1.5 eV."}, {"for": ["B on a site of Ga, neutral", "Al on a site of Ga, neutral", "Sc on a site of Ga, neutral", "As on a site of Ga, neutral", "Y on a site of Ga, neutral", "In on a site of Ga, neutral", "Sb on a site of Ga, neutral", "Tl on a site of Ga, neutral"], "about": "Each energy is against a site far from the fault, and is negative where the fault binds the guest. r²SCAN relaxed a member in VASP 6.6.1, with plane waves and PAW, and any other functional is a single point on that structure, scaled to its own volume but for HSE06, which had one k-point and adds r²SCAN's change from that to its mesh. No segregation energy has been checked against a measurement. Any checks and tests that are quoted were made in another program, our DFT code, on like cells. On 33 cases in semiconductors, the two programs' segregation energies differed on average by 0.005 eV (2%) in r²SCAN and 0.004 (2%) in HSE06, and at most by 0.04 of 1.5 eV."}, {"for": ["C on a site of Ga, at a charge of +1", "Si on a site of Ga, at a charge of +1", "Ti on a site of Ga, at a charge of +1", "Ge on a site of Ga, at a charge of +1", "Zr on a site of Ga, at a charge of +1", "Sn on a site of Ga, at a charge of +1"], "about": "Each energy is against a site far from the fault, and is negative where the fault binds the guest. The fault is polar: in r²SCAN an electron's potential energy steps by −0.003 eV across it, as the height rises towards the cation face. So a positive guest lies 0.003 eV higher anywhere above the fault, until free carriers screen the step. Its energies are shifted to count from the crystal on the other side, with the repeated cell's own field taken out. Every method takes r²SCAN's step, so they agree more than they otherwise would. r²SCAN relaxed a member in VASP 6.6.1, with plane waves and PAW, and any other functional is a single point on that structure, scaled to its own volume but for HSE06, which had one k-point and adds r²SCAN's change from that to its mesh. No segregation energy has been checked against a measurement. Any checks and tests that are quoted were made in another program, our DFT code, on like cells. On 33 cases in semiconductors, the two programs' segregation energies differed on average by 0.005 eV (2%) in r²SCAN and 0.004 (2%) in HSE06, and at most by 0.04 of 1.5 eV."}], "members": [{"member": "Be on a site of Ga, at a charge of −1", "r2SCAN": 0.032, "HSE06": 0.028, "PBEsol": 0.034}, {"member": "B on a site of Ga, neutral", "r2SCAN": 0.068, "HSE06": 0.063, "PBEsol": 0.062}, {"member": "C on a site of Ga, at a charge of +1", "r2SCAN": 0.077, "HSE06": 0.073, "PBEsol": 0.066}, {"member": "Mg on a site of Ga, at a charge of −1", "r2SCAN": -0.025, "HSE06": -0.026, "PBEsol": -0.022}, {"member": "Al on a site of Ga, neutral", "r2SCAN": -0.003, "HSE06": -0.002, "PBEsol": -0.002}, {"member": "Si on a site of Ga, at a charge of +1", "r2SCAN": 0.018, "HSE06": 0.021, "PBEsol": 0.015}, {"member": "Ca on a site of Ga, at a charge of −1", "r2SCAN": -0.051, "HSE06": -0.051, "PBEsol": -0.049}, {"member": "Sc on a site of Ga, neutral", "r2SCAN": -0.053, "HSE06": -0.049, "PBEsol": -0.054}, {"member": "Ti on a site of Ga, at a charge of +1", "r2SCAN": -0.056, "HSE06": -0.051, "PBEsol": -0.062}, {"member": "Mn on a site of Ga, at a charge of −1", "r2SCAN": -0.022, "HSE06": -0.026, "PBEsol": -0.016}, {"member": "Zn on a site of Ga, at a charge of −1", "r2SCAN": 0.002, "HSE06": -0.004, "PBEsol": 0.007}, {"member": "Ge on a site of Ga, at a charge of +1", "r2SCAN": 0.007, "HSE06": 0.011, "PBEsol": 0.005}, {"member": "As on a site of Ga, neutral", "r2SCAN": -0.04, "HSE06": -0.041, "PBEsol": -0.039}, {"member": "Y on a site of Ga, neutral", "r2SCAN": -0.064, "HSE06": -0.061, "PBEsol": -0.065}, {"member": "Zr on a site of Ga, at a charge of +1", "r2SCAN": -0.079, "HSE06": -0.073, "PBEsol": -0.084}, {"member": "Cd on a site of Ga, at a charge of −1", "r2SCAN": -0.027, "HSE06": -0.028, "PBEsol": -0.019}, {"member": "In on a site of Ga, neutral", "r2SCAN": -0.027, "HSE06": -0.025, "PBEsol": -0.022}, {"member": "Sn on a site of Ga, at a charge of +1", "r2SCAN": -0.022, "HSE06": -0.016, "PBEsol": -0.02}, {"member": "Sb on a site of Ga, neutral", "r2SCAN": -0.043, "HSE06": -0.041, "PBEsol": -0.041}, {"member": "Tl on a site of Ga, neutral", "r2SCAN": -0.032, "HSE06": -0.029, "PBEsol": -0.026}], "agreement": {"margin": 0.01, "all methods": {"on_each_member's_sign": {"agree": 17, "disagree": 0, "too_close_to_tell": 3}, "on_each_pair's_order": {"agree": 155, "disagree": 0, "too_close_to_tell": 35}}, "HSE06 against r2SCAN": {"on_each_member's_sign": {"agree": 17, "disagree": 0, "too_close_to_tell": 3}, "on_each_pair's_order": {"agree": 156, "disagree": 0, "too_close_to_tell": 34}, "mean_difference": 0.00065, "mean_absolute_difference_as_percent_of_the_mean_size": 8.7, "mean_absolute_difference_in_changes_between_members_as_percent_of_their_mean_size": 9.4}, "PBEsol against r2SCAN": {"on_each_member's_sign": {"agree": 17, "disagree": 0, "too_close_to_tell": 3}, "on_each_pair's_order": {"agree": 160, "disagree": 0, "too_close_to_tell": 30}, "mean_difference": 0.0004, "mean_absolute_difference_as_percent_of_the_mean_size": 10.4, "mean_absolute_difference_in_changes_between_members_as_percent_of_their_mean_size": 11.9}}}]}